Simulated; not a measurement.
{"property": "segregation of a dopant, solute or vacancy to a planar fault", "host": "GaSb", "host_structure": "zinc-blende", "fault": "coherent twin boundary on (1 1 1)", "guest": "Al on a site of Ga, neutral", "series": ["Guests on sites of Ga at the coherent twin boundary on (1 1 1) in zinc-blende GaSb"], "definition": "A segregation energy is that of the cell with the guest at a site, less that with it at the reference, 8.4 Å from the fault's middle. A negative one means that the fault binds the guest. The twin is a rotated one, which keeps the crystal's polarity. The record is for this charge alone, which needn't be the stable one.", "method": "r²SCAN, with plane waves and PAW, in a fixed periodic cell of 240 sites, in which the faults lie 18 Å apart and the guest 15.0 Å from its images. The learned potential PET-MAD, which knows no charge, relaxed 20 starts, with the guest or its neighbours pushed off each site. r²SCAN relaxed every atom, from each ideal site, shaken and without symmetry. The plane waves faded out smoothly about a cutoff of 360 eV, with Gaussian smearing of 0.01 eV, and energies are taken to zero width. The k-mesh was 2×2×1, shifted off Γ. The DFT code's search for lower electronic states ran on each final structure, and included magnetic ones. HSE06 and PBEsol repeated the main sites as single points on r²SCAN's structures, at 300 and 300 eV. The structures were scaled by 0.997 for PBEsol, which brings the pure host to that functional's own volume. There is no spin–orbit coupling, and no vibration or temperature. Neighbours are listed out to 3.24 Å, or to 1.22 times the nearest one's distance if that is more.", "known_errors": "No segregation energy has been checked against a measurement. Wider or longer cells moved ten guests' energies by 0.003 eV (3%) on average, and at most by 0.019. A search with about three times the starts, and harder shakes, changed one of 32 cases drawn at random by over 0.01 eV: an interstitial H, by 0.08. None of those guests had a lone pair.", "segregation_energy_on_the_site_nearest_the_fault's_middle_eV": {"r2SCAN": -0.004, "HSE06": -0.002, "PBEsol": -0.004}, "agreement": "Every method is within 0.01 of zero.", "lowest_site_near_the_fault": {"height_ang": 2.22, "segregation_energy_eV": {"r2SCAN": -0.008, "HSE06": -0.008, "PBEsol": -0.01}}, "sites": [{"height_ang": -1.34, "segregation_energy_eV": {"r2SCAN": -0.004, "HSE06": -0.002, "PBEsol": -0.004}, "r2SCAN": {"without_the_guest": {"stacking": "hexagonal", "neighbours_ang": "3 Sb at 2.657, 1 Sb at 2.672", "bader_charge_e": 0.38}, "neighbours_ang": "3 Sb at 2.669, 1 Sb at 2.683", "move_off_the_site_ang": 0.0, "bader_charge_e": 1.82, "gap_on_a_mesh_that_misses_the_band_edges_eV": 1.13}}, {"height_ang": 2.22, "segregation_energy_eV": {"r2SCAN": -0.008, "HSE06": -0.008, "PBEsol": -0.01}, "r2SCAN": {"without_the_guest": {"stacking": "cubic", "neighbours_ang": "4 Sb at 2.655", "bader_charge_e": 0.38}, "neighbours_ang": "4 Sb at 2.669", "move_off_the_site_ang": 0.0, "bader_charge_e": 1.83, "gap_on_a_mesh_that_misses_the_band_edges_eV": 1.13}}, {"height_ang": -4.88, "segregation_energy_eV": {"r2SCAN": -0.002}, "r2SCAN": {"without_the_guest": {"stacking": "cubic", "neighbours_ang": "4 Sb at 2.655", "bader_charge_e": 0.38}, "neighbours_ang": "4 Sb at 2.667", "move_off_the_site_ang": 0.0, "bader_charge_e": 1.83, "gap_on_a_mesh_that_misses_the_band_edges_eV": 1.13}}, {"height_ang": 5.76, "segregation_energy_eV": {"r2SCAN": 0.001}, "r2SCAN": {"without_the_guest": {"stacking": "cubic", "neighbours_ang": "4 Sb at 2.655", "bader_charge_e": 0.38}, "neighbours_ang": "4 Sb at 2.668", "move_off_the_site_ang": 0.0, "bader_charge_e": 1.82, "gap_on_a_mesh_that_misses_the_band_edges_eV": 1.13}}, {"height_ang": -8.42, "role": "the reference", "stands_at_eV": 0.0, "r2SCAN": {"without_the_guest": {"stacking": "cubic", "neighbours_ang": "4 Sb at 2.655", "bader_charge_e": 0.38}, "neighbours_ang": "4 Sb at 2.668", "move_off_the_site_ang": 0.0, "bader_charge_e": 1.82, "gap_on_a_mesh_that_misses_the_band_edges_eV": 1.13}}], "change_in_the_fault's_energy_for_each_percent_of_those_sites_mJ_per_m2": {"about": "It's an estimate for dilute guests spread at random, with no segregation. One part sums the energies on the 3 atomic planes of Ga nearest the fault, and is uncertain by about 0.1, from the reference alone. The other is from the fault's own stress, as each per cent changes the lattice by +0.008%, taken as alike along all axes.", "r2SCAN": -0.1, "its_parts": {"from_the_sites": -0.1, "from_the_lattice": 0.0}}, "relaxation_volume_at_the_reference_from_the_cell's_pressure_r2SCAN_ang3": 1.4, "clean_fault_r2SCAN": {"energy_mJ_per_m2": 21.5, "expansion_along_the_normal_ang": 0.014, "volume_for_each_site_ang3": 28.85}, "perfect_crystal_r2SCAN": {"space_group": "F-43m (216)", "unstrained_cell_to_which_the_indices_refer": {"a_ang": 6.132, "b_ang": 6.132, "c_ang": 6.132, "alpha": 90.0, "beta": 90.0, "gamma": 90.0}, "bulk_modulus_at_fixed_shape_and_sites_GPa": 54, "unstrained_gap_eV": 0.42}, "structures_r2SCAN": {"about": "The atoms are those nearest the guest, in Å from it, with z along the fault's normal.", "cell_ang": [[13.009, -7.511, 0.0], [0.0, 15.021, 0.0], [0.0, 0.0, 35.433]], "at_a_height_of_-1.34_ang": ["Al 0.000 0.000 0.000", "Sb 2.177 1.257 -0.895", "Sb -0.001 -2.515 -0.895", "Sb -2.178 1.257 -0.895", "Sb -0.001 -0.001 2.683", "Ga 2.172 3.759 -0.003", "Ga 4.341 0.001 -0.003", "Ga -2.170 -3.761 -0.002", "Ga 2.169 -3.760 -0.003", "Ga -4.342 0.002 -0.003", "Ga -2.172 3.759 -0.003", "Ga 2.172 1.254 -3.548", "Ga 0.000 -2.508 -3.548", "Ga -2.172 1.254 -3.548", "Ga 2.168 1.252 3.564", "Ga -0.002 -2.507 3.564", "Ga -2.172 1.252 3.565"], "at_the_reference": ["Al 0.000 0.000 0.000", "Sb 2.178 1.257 -0.889", "Sb -0.001 0.000 2.668", "Sb -0.001 -2.516 -0.889", "Sb -2.179 1.257 -0.889", "Ga 2.172 1.254 -3.544", "Ga 2.172 3.759 0.000", "Ga 4.341 0.001 -0.001", "Ga -2.170 -1.252 3.545", "Ga -2.170 -3.760 0.000", "Ga 2.170 -1.253 3.545", "Ga 0.000 -2.508 -3.544", "Ga 0.000 2.506 3.545", "Ga -2.172 1.254 -3.543", "Ga 2.170 -3.760 -0.001", "Ga -4.342 0.001 -0.001", "Ga -2.172 3.759 -0.001"]}, "run_times": ["r²SCAN relaxation of the perfect crystal, in the DFT code (2 atoms): 9 s on 8 vCPUs (AMD EPYC).", "r²SCAN relaxation of a fault, with single points of it and of the perfect crystal, in the DFT code (20 atoms): 244 s on 16 vCPUs (Intel Xeon).", "a search of a guest's sites and forms on the learned potential PET-MAD (240 atoms): 99 s on 16 vCPUs (AMD EPYC).", "r²SCAN runs of the wide cell without a guest, in the DFT code, 2 runs (240 atoms): 113 to 748 s each on 16 vCPUs (AMD EPYC 9755, Intel Xeon).", "r²SCAN relaxation and single point of a guest at one site, in the DFT code, 5 runs (240 atoms): 857 to 2,358 s each on 16 vCPUs (AMD EPYC, Intel Xeon).", "HSE06 single points on r²SCAN's structures, in the DFT code (240 atoms): 110 s on one H100.", "PBEsol search for the perfect crystal's volume, in the DFT code (2 atoms): 5 s on 8 vCPUs (AMD EPYC).", "PBEsol single points on r²SCAN's structures, in the DFT code, 3 runs (240 atoms): 311 to 502 s each on 16 vCPUs (AMD EPYC, Intel Xeon)."]}